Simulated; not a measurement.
{"material": "Fd-3m TiW(100) [bcc (100)] on P4/nmm BaZrN₂(001)", "family": "metals on semiconductors and insulators", "design": {"substrate": "BaZrN2", "film": "TiW", "fit": 1}, "method": "One abrupt interface between two stoichiometric slabs in vacuum, at 0 K, with the film strained to the substrate. Indices are on the axes of each space group's standard setting. Each crystal was relaxed beforehand in r²SCAN+rVV10 in VASP. The learned potential PET-MAD ranked its faces and endings, and with D3 chose the arrangement, and but for magnetic metals and some other magnets set the film's thinning and inner displacements and each slab's far face, which DFT holds as they are. r²SCAN+rVV10 in our DFT code (PAW, 480 eV, dipole correction) relaxed up to 6 Å on each side of the interface, and the same atoms of each slab alone, for up to three pairs of endings. The values are those of the pair with the highest work of separation less the cost of its two cuts, which is the potential's less what the bare slabs gain in DFT. Band edges are those of the unstrained bulk crystals in HSE06, plus any spin–orbit shift from r²SCAN in VASP, lined up by the atoms' potentials in each slab's middle, and followed to the interface along any field there.", "check_against_measurements": {"summary": "The barriers were compared with published measurements on 249 pairs, whatever face was measured and with a pair's two barriers related by its measured gap, and were 0.45 eV off for electrons and 0.53 for holes (root mean square), with the largest misses on wide gaps. Their differences between two substrates under one metal beat predicting none, though for electrons only narrowly without the gaps of over 5 eV, but those between two metals on one substrate didn't: they were 0.44 eV off against 0.38, though 70% of those measured at 0.2 eV or more had the right sign. The works were compared with those of 62 pairs, mostly from liquid drops on ceramics or glass and then raised by 28% (the median by which the solid metals' calculated surface energies exceed their liquids' measured surface tensions), and were 0.76 J/m² too high on average, most of all on nitrides, SiC and diamond, and their differences were worse than predicting none (1.04 against 0.54 J/m²). The dipole is unchecked. Where two metals' barriers were calculated to differ by 0.65 eV or more, the measured difference was typically a third of that, so a ranking of metals is the calculation's, and may not hold in real contacts. The 25 electron barriers that were calculated at 0.6 eV or less, with 1.5 eV or more for holes, were 0.5 eV too low on average. About a fifth of the library was added after this comparison: most of its magnets, ordered alloys and semimetals, every crystal of over 24 atoms, and those with Pr, Nd or a noble gas. Eleven electron barriers with those metals, seven of them Cr's, were then 0.77 eV off, or 0.43 without Cr on BN, which was 2.2 eV too low. Three more were stopped unfinished.", "properties": {"electron barrier": {"bar": "missed, with an error in a change of substrate of 0.63 eV, against a bar of 0.40 and 1.31 for predicting no change", "least_change_taken_as_resolved": "0.65 eV"}, "hole barrier": {"bar": "missed, with an error in a change of substrate of 0.80 eV, against a bar of 0.40 and 1.71 for predicting no change", "least_change_taken_as_resolved": "0.8 eV"}}, "failed": {"a barrier's change between two metals on one substrate": "an error of 0.44 eV, against a bar of 0.40 and 0.38 for predicting no change", "work of separation": "an error in a change of 1.04 J/m², against a bar of 0.45 and 0.54 for predicting no change"}}, "known_limit": "Against measurements of liquid metals on crystals with a gap, this method's works of separation did worse than predicting no change. They are those of ideal, clean faces, and can be many times the measured ones, above all on diamond, SiC and nitrides.", "warnings": ["TiW is a small ordered cell, which stands for a crystal whose mixed atoms are usually disordered.", "Nothing tests how far the two crystals would react in time, or whether this interface could be grown. Other faces, endings or oxygen contents can give very different values."], "caution": "Some of these results are doubtful; see the notes after them.", "substrate": {"formula": "BaZrN2", "space_group": "P4/nmm", "lattice_lengths_A": [4.163, 4.163, 8.362], "face": "(001)", "cells_in_the_ending": 1, "outer_planes_before_relaxing": "BaN, Zr at 2.2 Å, N₂ at 2.9 Å", "on_the_relaxed_bare_face": "each element's outermost atom lies at a depth of 0.0 Å for Ba, 0.3 Å for N and 2.2 Å for Zr", "hse06_gap_eV": 1.98, "r2scan_rvv10_gap_without_spin_orbit_coupling_eV": 1.43, "spin_orbit_coupling_included": true, "bare_ionisation_energy_eV": 2.73, "bare_electron_affinity_eV": 0.74}, "film": {"formula": "TiW", "space_group": "Fd-3m", "lattice_lengths_A": [6.341, 6.341, 6.341], "face": "(100)", "cells_in_the_ending": 1, "outer_planes_before_relaxing": "TiW, TiW at 1.6 Å", "on_the_relaxed_bare_face": "each element's outermost atom lies at a depth of 0.0 Å for Ti and 0.3 Å for W", "note": "The lattice lengths are the unstrained crystal's, and the bare levels the strained film's.", "bare_work_function_eV": 3.7}, "fit": "4 cells of TiW(100) on 5 of BaZrN₂(001), with [01-1] along [120], in 86.6 Å² and 184 atoms; the film is strained by +3.8% and +3.8% in the plane and −4.5% along its normal", "values": {"electron_barrier_eV": -0.05, "hole_barrier_eV": 2.03, "work_of_separation_J_per_m2": 1.77, "shortest_distance_across_A": 1.98, "interface_dipole_eV": 3.01}, "standard_errors": {"electron_barrier_eV": 0.2, "hole_barrier_eV": 0.2, "interface_dipole_eV": 0.2}, "definitions": {"electron_barrier_eV": "The substrate's conduction edge less the Fermi level.", "hole_barrier_eV": "The Fermi level less the substrate's valence edge.", "work_of_separation_J_per_m2": "The energy to part the interface into two relaxed slabs, with the film still strained.", "shortest_distance_across_A": "The shortest distance between an atom of the substrate and one of the film.", "interface_dipole_eV": "How far joining raises the film's levels against the substrate's, from where a common vacuum level puts them.", "standard_errors": "Rough allowances for tied endings, a field in a slab, charge in r²SCAN's bands or a semimetal's gap on the k-mesh. They aren't statistical, and leave out the method's own error."}, "search": ["the learned potential PET-MAD, with D3's dispersion, relaxed 32 placings, and has a work of separation of 1.80 J/m² for this one", "BaZrN₂ ends, before relaxing and in one cell of its face, in BaN, Zr at 2.2 Å, N₂ at 2.9 Å", "TiW ends, before relaxing and in one cell of its face, in TiW, TiW at 1.6 Å", "TiW's indices are on its ordered cell's axes, and its (100) is the (100) face of its parent bcc"], "other_endings": [], "bonding": "shortest distance across 1.98 Å (Ti–N, the film's atom first); contacts within 1.17 times their covalent radii and 0.7 Å of both atoms' shortest: Ti–N 4.6 per nm² at 1.98–2.01 Å, W–N 1.2 per nm² at 2.06 Å, W–Ba 8.1 per nm² at 2.76–3.74 Å, Ti–Ba 2.3 per nm² at 3.63–3.64 Å", "structure": {"cell_A": [[4.163, 8.325, 0.0], [-8.325, 4.163, 0.0], [0.0, 0.0, 50.4]], "symbols": "Ba N Zr N N Zr N Ba Ba N Zr N N Zr N Ba Ba N Zr N N Zr N Ba Ba N Zr N N Zr N Ba Ba N Zr N N Zr N Ba Ba N Zr N N Zr N Ba Ba N Zr N N Zr N Ba Ba N Zr N N Zr N Ba Ba N Zr N N Zr N Ba Ba N Zr N N Zr N Ba Ba N Zr N N Zr N Ba Ba N Zr N N Zr N Ba Ba N Zr N N Zr N Ba Ba N Zr N N Zr N Ba Ba N Zr N N Zr N Ba Ti W Ti W Ti W Ti W Ti W Ti W Ti W Ti W Ti W Ti W Ti W Ti W Ti W Ti W Ti W Ti W Ti W Ti W Ti W Ti W Ti W Ti W Ti W Ti W Ti W Ti W Ti W Ti W Ti W Ti W Ti W Ti W", "substrate_atoms": 120, "positions_from_the_learned_potential_A": [[-4.16, 6.24, 7.5], [-2.09, 4.16, 7.84], [-2.08, 4.16, 9.82], [-4.16, 4.16, 10.55], [-2.08, 6.24, 10.56], [-4.16, 6.24, 11.28], [-4.16, 6.24, 13.27], [-2.08, 4.16, 13.45], [-4.16, 6.24, 15.99], [-2.08, 4.16, 16.18], [-2.08, 4.16, 18.17], [-4.16, 4.16, 18.9], [-2.08, 6.24, 18.9], [-4.16, 6.24, 19.64], [-4.16, 6.24, 21.63], [-2.08, 4.16, 21.81], [-4.16, 6.24, 24.36], [-2.08, 4.16, 24.54], [-2.11, 4.16, 26.53], [-4.16, 4.16, 27.44], [-2.12, 6.25, 27.25], [-4.2, 6.33, 27.99], [-4.33, 6.52, 30.01], [-2.28, 4.08, 30.05], [-4.16, 10.4, 7.5], [-2.09, 8.32, 7.84], [-2.08, 8.32, 9.82], [-4.16, 8.32, 10.55], [-2.08, 10.4, 10.56], [-4.16, 10.41, 11.28], [-4.16, 10.41, 13.27], [-2.08, 8.33, 13.45], [-4.16, 10.41, 15.99], [-2.08, 8.33, 16.18], [-2.08, 8.33, 18.17], [-4.16, 8.33, 18.9], [-2.08, 10.41, 18.9], [-4.16, 10.41, 19.64], [-4.16, 10.41, 21.63], [-2.08, 8.33, 21.81], [-4.16, 10.41, 24.36], [-2.08, 8.33, 24.54], [-2.08, 8.33, 26.5], [-4.16, 8.37, 27.24], [-2.04, 10.4, 27.25], [-4.08, 10.45, 27.99], [-3.89, 10.61, 30.02], [-2.08, 8.32, 29.94], [0.01, 2.08, 7.5], [-6.25, 4.16, 7.84], [-6.24, 4.16, 9.82], [-4.16, 12.48, 10.55], [-6.24, 6.24, 10.56], [-0.0, 2.08, 11.28], [-0.0, 2.08, 13.27], [-6.24, 4.16, 13.45], [-0.0, 2.08, 15.99], [-6.24, 4.16, 16.18], [-6.24, 4.16, 18.17], [0.0, 0.0, 18.9], [-6.24, 6.24, 18.9], [-0.0, 2.08, 19.64], [-0.0, 2.08, 21.63], [-6.24, 4.16, 21.81], [-0.0, 2.08, 24.36], [-6.24, 4.16, 24.54], [-6.21, 4.17, 26.53], [-8.3, 4.17, 27.26], [-6.25, 6.27, 27.26], [0.0, 2.08, 28.02], [-0.0, 2.09, 30.1], [-6.02, 4.24, 30.06], [0.01, 6.24, 7.5], [2.08, 4.16, 7.84], [-6.24, 8.32, 9.82], [0.0, 4.16, 10.55], [2.08, 6.24, 10.56], [-0.0, 6.24, 11.28], [0.0, 6.24, 13.27], [2.08, 4.16, 13.45], [0.0, 6.24, 15.99], [2.08, 4.16, 16.18], [2.08, 4.16, 18.17], [-0.0, 4.16, 18.9], [2.08, 6.24, 18.9], [0.0, 6.24, 19.64], [0.0, 6.24, 21.63], [2.08, 4.16, 21.81], [0.0, 6.24, 24.36], [2.08, 4.16, 24.54], [2.08, 4.19, 26.53], [-0.03, 4.16, 27.26], [2.08, 6.24, 27.45], [-0.08, 6.21, 28.0], [-0.28, 6.05, 30.02], [2.0, 4.36, 30.07], [-4.16, 2.08, 7.5], [2.08, 8.32, 7.84], [2.08, 8.32, 9.82], [0.0, 8.32, 10.55], [-2.08, 2.08, 10.56], [-0.0, 10.41, 11.28], [-4.16, 2.08, 13.27], [2.08, 8.33, 13.45], [-4.16, 2.08, 15.99], [2.08, 8.33, 16.18], [2.08, 8.33, 18.17], [-0.0, 8.33, 18.9], [-2.08, 2.08, 18.9], [-4.16, 2.08, 19.64], [-4.16, 2.08, 21.63], [2.08, 8.33, 21.81], [-4.16, 2.08, 24.36], [2.08, 8.33, 24.54], [2.09, 8.3, 26.53], [-0.0, 8.28, 27.25], [-2.07, 2.05, 27.26], [0.04, 10.33, 27.99], [0.17, 10.13, 30.01], [2.16, 8.13, 30.07], [-1.03, 10.41, 42.9], [-6.23, 5.21, 42.7], [-4.15, 4.17, 41.45], [-3.11, 11.45, 41.43], [-6.24, 5.21, 39.9], [-1.03, 10.41, 39.87], [-3.11, 11.45, 38.36], [-4.15, 4.17, 38.36], [-1.04, 10.43, 36.87], [-6.26, 5.21, 36.82], [-4.15, 4.17, 35.36], [-3.18, 11.47, 35.33], [-6.33, 5.14, 33.61], [-1.18, 10.45, 33.87], [-3.61, 10.9, 31.96], [-4.15, 4.18, 32.76], [-3.11, 6.25, 42.9], [-4.15, 9.38, 42.7], [-2.07, 8.33, 41.45], [-5.19, 7.29, 41.43], [-4.16, 9.38, 39.9], [-3.11, 6.25, 39.87], [-5.19, 7.29, 38.36], [-2.07, 8.33, 38.36], [-3.1, 6.23, 36.87], [-4.18, 9.36, 36.86], [-2.07, 8.33, 35.42], [-5.2, 7.21, 35.33], [-4.2, 9.18, 33.83], [-2.96, 6.22, 33.87], [-4.61, 6.82, 31.95], [-2.07, 8.35, 32.66], [3.13, 8.33, 42.9], [-2.07, 3.13, 42.7], [0.01, 2.09, 41.45], [1.05, 9.37, 41.43], [-2.07, 3.13, 39.9], [3.13, 8.33, 39.87], [1.05, 9.37, 38.36], [0.01, 2.09, 38.36], [3.13, 8.36, 36.83], [-2.05, 3.13, 36.82], [0.01, 2.09, 35.18], [1.05, 9.45, 35.33], [-1.98, 3.2, 33.61], [3.11, 8.47, 33.68], [0.45, 9.85, 31.95], [0.0, 2.09, 32.12], [1.05, 4.17, 42.9], [0.01, 7.29, 42.7], [2.09, 6.25, 41.45], [-1.03, 5.21, 41.43], [0.01, 7.29, 39.9], [1.05, 4.17, 39.87], [-1.03, 5.21, 38.36], [2.09, 6.25, 38.36], [1.05, 4.14, 36.83], [0.03, 7.3, 36.86], [2.09, 6.25, 35.35], [-0.96, 5.2, 35.33], [0.06, 7.49, 33.83], [1.07, 4.03, 33.69], [-0.55, 5.76, 31.97], [2.09, 6.25, 32.79]], "relaxed_positions_A": [[-4.16, 6.24, 7.5], [-2.09, 4.16, 7.84], [-2.08, 4.16, 9.82], [-4.16, 4.16, 10.55], [-2.08, 6.24, 10.56], [-4.16, 6.24, 11.28], [-4.16, 6.24, 13.27], [-2.08, 4.16, 13.45], [-4.16, 6.24, 15.99], [-2.08, 4.16, 16.18], [-2.08, 4.16, 18.17], [-4.16, 4.16, 18.9], [-2.08, 6.24, 18.9], [-4.16, 6.24, 19.64], [-4.16, 6.24, 21.63], [-2.08, 4.16, 21.81], [-4.16, 6.24, 24.36], [-2.08, 4.16, 24.54], [-2.1, 4.16, 26.53], [-4.16, 4.16, 27.33], [-2.1, 6.25, 27.23], [-4.19, 6.3, 27.98], [-4.28, 6.46, 30.0], [-2.25, 4.09, 30.11], [-4.16, 10.4, 7.5], [-2.09, 8.32, 7.84], [-2.08, 8.32, 9.82], [-4.16, 8.32, 10.55], [-2.08, 10.4, 10.56], [-4.16, 10.41, 11.28], [-4.16, 10.41, 13.27], [-2.08, 8.33, 13.45], [-4.16, 10.41, 15.99], [-2.08, 8.33, 16.18], [-2.08, 8.33, 18.17], [-4.16, 8.33, 18.9], [-2.08, 10.41, 18.9], [-4.16, 10.41, 19.64], [-4.16, 10.41, 21.63], [-2.08, 8.33, 21.81], [-4.16, 10.41, 24.36], [-2.08, 8.33, 24.54], [-2.08, 8.33, 26.5], [-4.16, 8.35, 27.23], [-2.06, 10.41, 27.23], [-4.1, 10.45, 27.99], [-3.95, 10.56, 30.01], [-2.08, 8.33, 29.91], [0.01, 2.08, 7.5], [-6.25, 4.16, 7.84], [-6.24, 4.16, 9.82], [-4.16, 12.48, 10.55], [-6.24, 6.24, 10.56], [0.0, 2.08, 11.28], [0.0, 2.08, 13.27], [-6.24, 4.16, 13.45], [0.0, 2.08, 15.99], [-6.24, 4.16, 16.18], [-6.24, 4.16, 18.17], [0.0, 0.0, 18.9], [-6.24, 6.24, 18.9], [0.0, 2.08, 19.64], [0.0, 2.08, 21.63], [-6.24, 4.16, 21.81], [0.0, 2.08, 24.36], [-6.24, 4.16, 24.54], [-6.23, 4.17, 26.53], [-8.31, 4.17, 27.25], [-6.25, 6.26, 27.26], [0.0, 2.08, 28.04], [0.0, 2.08, 30.09], [-6.06, 4.24, 30.11], [0.01, 6.24, 7.5], [2.08, 4.16, 7.84], [-6.24, 8.32, 9.82], [0.0, 4.16, 10.55], [2.08, 6.24, 10.56], [0.0, 6.24, 11.28], [0.0, 6.24, 13.27], [2.08, 4.16, 13.45], [0.0, 6.24, 15.99], [2.08, 4.16, 16.18], [2.08, 4.16, 18.17], [0.0, 4.16, 18.9], [2.08, 6.24, 18.9], [0.0, 6.24, 19.64], [0.0, 6.24, 21.63], [2.08, 4.16, 21.81], [0.0, 6.24, 24.36], [2.08, 4.16, 24.54], [2.08, 4.18, 26.53], [-0.01, 4.16, 27.25], [2.08, 6.24, 27.36], [-0.06, 6.21, 28.0], [-0.21, 6.09, 30.01], [2.01, 4.34, 30.13], [-4.16, 2.08, 7.5], [2.08, 8.32, 7.84], [2.08, 8.32, 9.82], [0.0, 8.32, 10.55], [-2.08, 2.08, 10.56], [0.0, 10.41, 11.28], [-4.16, 2.08, 13.27], [2.08, 8.33, 13.45], [-4.16, 2.08, 15.99], [2.08, 8.33, 16.18], [2.08, 8.33, 18.17], [0.0, 8.33, 18.9], [-2.08, 2.08, 18.9], [-4.16, 2.08, 19.64], [-4.16, 2.08, 21.63], [2.08, 8.33, 21.81], [-4.16, 2.08, 24.36], [2.08, 8.33, 24.54], [2.09, 8.31, 26.53], [-0.0, 8.3, 27.23], [-2.07, 2.07, 27.26], [0.03, 10.35, 27.98], [0.12, 10.2, 29.99], [2.15, 8.15, 30.14], [-1.03, 10.41, 42.9], [-6.24, 5.21, 42.69], [-4.16, 4.17, 41.45], [-3.12, 11.45, 41.43], [-6.24, 5.21, 39.89], [-1.03, 10.41, 39.86], [-3.12, 11.45, 38.35], [-4.16, 4.17, 38.35], [-1.03, 10.43, 36.88], [-6.26, 5.22, 36.83], [-4.15, 4.17, 35.39], [-3.19, 11.46, 35.33], [-6.36, 5.16, 33.61], [-1.21, 10.45, 33.96], [-3.64, 10.78, 31.97], [-4.15, 4.17, 32.81], [-3.12, 6.25, 42.9], [-4.16, 9.37, 42.69], [-2.08, 8.33, 41.45], [-5.2, 7.29, 41.43], [-4.16, 9.37, 39.89], [-3.12, 6.25, 39.86], [-5.2, 7.29, 38.35], [-2.07, 8.33, 38.35], [-3.11, 6.23, 36.87], [-4.18, 9.37, 36.88], [-2.07, 8.33, 35.47], [-5.22, 7.2, 35.34], [-4.22, 9.14, 33.89], [-2.94, 6.22, 33.95], [-4.52, 6.78, 31.95], [-2.07, 8.34, 32.67], [3.13, 8.33, 42.9], [-2.07, 3.13, 42.69], [0.0, 2.09, 41.45], [1.05, 9.37, 41.43], [-2.08, 3.13, 39.89], [3.13, 8.33, 39.86], [1.05, 9.37, 38.35], [0.01, 2.09, 38.35], [3.15, 8.34, 36.81], [-2.05, 3.11, 36.84], [0.01, 2.09, 35.22], [1.07, 9.45, 35.35], [-1.95, 3.17, 33.61], [3.15, 8.49, 33.73], [0.36, 9.89, 31.94], [0.0, 2.08, 32.15], [1.05, 4.16, 42.9], [0.01, 7.29, 42.69], [2.09, 6.25, 41.45], [-1.03, 5.21, 41.43], [0.0, 7.29, 39.89], [1.05, 4.17, 39.86], [-1.03, 5.21, 38.35], [2.09, 6.25, 38.35], [1.03, 4.15, 36.81], [0.03, 7.29, 36.88], [2.09, 6.25, 35.33], [-0.96, 5.2, 35.33], [0.08, 7.53, 33.88], [1.03, 4.0, 33.73], [-0.52, 5.87, 31.98], [2.09, 6.24, 32.81]], "largest_force_eV_per_A": 0.075}, "notes_on_the_results": {"warnings": ["The Fermi level has reached r²SCAN's own conduction band, whose carriers hold it back, so the barriers are less sure. The edges are read just behind the relaxed atoms.", "A negative barrier's size isn't reliable, since the edges were corrected after the charge had settled, and the k-mesh misses the band's extremum. It means that there is little or no barrier, and that the other is about the gap."]}, "run_times": ["structure search with the learned potential PET-MAD and D3 (184 atoms): 394 s on 16 vCPUs (AMD EPYC).", "r²SCAN+rVV10 potentials and edges of a bulk crystal in our DFT code (8 atoms): 4 s on 16 vCPUs (AMD EPYC).", "HSE06 band edges of a bulk crystal in our DFT code (8 atoms): 23 s on 16 vCPUs (AMD EPYC).", "r²SCAN+rVV10 relaxation of a slab in our DFT code (184 atoms): 4,463 s on 16 vCPUs (AMD EPYC).", "r²SCAN+rVV10 single point of a slab in our DFT code (184 atoms): 1,025 s on 60 vCPUs (AMD EPYC).", "r²SCAN+rVV10 relaxation of a slab in our DFT code, 2 runs (64 to 120 atoms): 123 to 158 s each on 16 vCPUs (AMD EPYC).", "r²SCAN+rVV10 single point of a slab in our DFT code, 2 runs (64 to 120 atoms): 84 to 131 s each on 16 vCPUs (AMD EPYC)."]}